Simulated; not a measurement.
{"material": "P4/nmm Ta₂Se(001) on Cmc2₁ SrBi₂Ta₂O₉(100)", "family": "metals on semiconductors and insulators", "design": {"substrate": "SrBi2Ta2O9", "film": "Ta2Se", "fit": 1}, "method": "One abrupt interface between two stoichiometric slabs in vacuum, at 0 K, with the film strained to the substrate. Indices are on the axes of each space group's standard setting. Each crystal was relaxed beforehand in r²SCAN+rVV10 in VASP. The learned potential PET-MAD ranked its faces and endings, and with D3 chose the arrangement, and but for magnetic metals and some other magnets set the film's thinning and inner displacements and each slab's far face, which DFT holds as they are. r²SCAN+rVV10 in our DFT code (PAW, 480 eV, dipole correction) relaxed up to 6 Å on each side of the interface, and the same atoms of each slab alone, for up to three pairs of endings. The values are those of the pair with the highest work of separation less the cost of its two cuts, which is the potential's less what the bare slabs gain in DFT. Band edges are those of the unstrained bulk crystals in HSE06, plus any spin–orbit shift from r²SCAN in VASP, lined up by the atoms' potentials in each slab's middle, and followed to the interface along any field there.", "check_against_measurements": {"summary": "The barriers were compared with published measurements on 249 pairs, whatever face was measured and with a pair's two barriers related by its measured gap, and were 0.45 eV off for electrons and 0.53 for holes (root mean square), with the largest misses on wide gaps. Their differences between two substrates under one metal beat predicting none, though for electrons only narrowly without the gaps of over 5 eV, but those between two metals on one substrate didn't: they were 0.44 eV off against 0.38, though 70% of those measured at 0.2 eV or more had the right sign. The works were compared with those of 62 pairs, mostly from liquid drops on ceramics or glass and then raised by 28% (the median by which the solid metals' calculated surface energies exceed their liquids' measured surface tensions), and were 0.76 J/m² too high on average, most of all on nitrides, SiC and diamond, and their differences were worse than predicting none (1.04 against 0.54 J/m²). The dipole is unchecked. Where two metals' barriers were calculated to differ by 0.65 eV or more, the measured difference was typically a third of that, so a ranking of metals is the calculation's, and may not hold in real contacts. The 25 electron barriers that were calculated at 0.6 eV or less, with 1.5 eV or more for holes, were 0.5 eV too low on average. About a fifth of the library was added after this comparison: most of its magnets, ordered alloys and semimetals, every crystal of over 24 atoms, and those with Pr, Nd or a noble gas. Eleven electron barriers with those metals, seven of them Cr's, were then 0.77 eV off, or 0.43 without Cr on BN, which was 2.2 eV too low. Three more were stopped unfinished.", "properties": {"electron barrier": {"bar": "missed, with an error in a change of substrate of 0.63 eV, against a bar of 0.40 and 1.31 for predicting no change", "least_change_taken_as_resolved": "0.65 eV"}, "hole barrier": {"bar": "missed, with an error in a change of substrate of 0.80 eV, against a bar of 0.40 and 1.71 for predicting no change", "least_change_taken_as_resolved": "0.8 eV"}}, "failed": {"a barrier's change between two metals on one substrate": "an error of 0.44 eV, against a bar of 0.40 and 0.38 for predicting no change", "work of separation": "an error in a change of 1.04 J/m², against a bar of 0.45 and 0.54 for predicting no change"}}, "known_limit": "Against measurements of liquid metals on crystals with a gap, this method's works of separation did worse than predicting no change. They are those of ideal, clean faces, and can be many times the measured ones, above all on diamond, SiC and nitrides. Our DFT code often warns that a k-mesh, which is shifted off Γ, lacks the crystal's symmetry. For 107 bulk crystals with that warning, the HSE06 gaps were within 0.1 eV of VASP's. Its effect on the slabs is untested.", "warnings": ["Only those faces of SrBi₂Ta₂O₉ that have small cells were tried, so it may have one of lower energy.", "Nothing tests how far the two crystals would react in time, or whether this interface could be grown. Other faces, endings or oxygen contents can give very different values."], "caution": "Some of these results are doubtful; see the notes after them.", "substrate": {"formula": "SrBi2Ta2O9", "space_group": "Cmc2_1", "lattice_lengths_A": [24.755, 5.533, 5.518], "face": "(100)", "cells_in_the_ending": 1, "outer_planes_before_relaxing": "O₂, Bi₂ at 1.3 Å, O₂ at 2.3 Å (the cut goes through a plane of O₄, and leaves it partly filled, with O₂)", "on_the_relaxed_bare_face": "each element's outermost atom lies at a depth of 0.0 Å for O, 1.1 Å for Bi, 4.2 Å for Ta and 6.3 Å for Sr", "hse06_gap_eV": 3.74, "r2scan_rvv10_gap_without_spin_orbit_coupling_eV": 2.9, "spin_orbit_coupling_included": true, "bare_ionisation_energy_eV": 8.62, "bare_electron_affinity_eV": 4.88}, "film": {"formula": "Ta2Se", "space_group": "P4/nmm", "lattice_lengths_A": [3.366, 3.366, 9.98], "face": "(001)", "cells_in_the_ending": 1, "outer_planes_before_relaxing": "Se, Ta at 1.2 Å, Ta at 2.8 Å", "on_the_relaxed_bare_face": "each element's outermost atom lies at a depth of 0.0 Å for Se and 1.2 Å for Ta", "note": "The lattice lengths are the unstrained crystal's, and the bare levels the strained film's.", "bare_work_function_eV": 3.96}, "fit": "5 cells of Ta₂Se(001) on 2 of SrBi₂Ta₂O₉(100), with [2-10] along [01-1], in 61.1 Å² and 172 atoms; the film is strained by +4.0% and +3.7% in the plane and −1.8% along its normal", "values": {"electron_barrier_eV": 0.12, "hole_barrier_eV": 3.61, "work_of_separation_J_per_m2": 0.35, "shortest_distance_across_A": 2.9, "interface_dipole_eV": -1.05}, "standard_errors": {"electron_barrier_eV": 0.2, "hole_barrier_eV": 0.2, "interface_dipole_eV": 0.2}, "definitions": {"electron_barrier_eV": "The substrate's conduction edge less the Fermi level.", "hole_barrier_eV": "The Fermi level less the substrate's valence edge.", "work_of_separation_J_per_m2": "The energy to part the interface into two relaxed slabs, with the film still strained.", "shortest_distance_across_A": "The shortest distance between an atom of the substrate and one of the film.", "interface_dipole_eV": "How far joining raises the film's levels against the substrate's, from where a common vacuum level puts them.", "standard_errors": "Rough allowances for tied endings, a field in a slab, charge in r²SCAN's bands or a semimetal's gap on the k-mesh. They aren't statistical, and leave out the method's own error."}, "search": ["the learned potential PET-MAD, with D3's dispersion, relaxed 32 placings, and has a work of separation of 0.42 J/m² for this one", "SrBi₂Ta₂O₉ ends, before relaxing and in one cell of its face, in O₂, Bi₂ at 1.3 Å, O₂ at 2.3 Å (the cut goes through a plane of O₄, and leaves it partly filled, with O₂)", "Ta₂Se ends, before relaxing and in one cell of its face, in Se, Ta at 1.2 Å, Ta at 2.8 Å"], "other_endings": [], "bonding": "shortest distance across 2.90 Å (Se–O, the film's atom first); contacts within 1.17 times their covalent radii and 0.7 Å of both atoms' shortest: none", "structure": {"cell_A": [[5.518, 5.533, 0.0], [-5.518, 5.533, 0.0], [0.0, 0.0, 57.6]], "symbols": "O O Bi Bi O O Ta Ta O O O O Sr Sr O O O O O O Ta Ta O O Bi Bi O O O O Bi Bi O O Ta Ta O O O O Sr Sr O O O O Ta Ta O O O O Bi Bi O O O O Bi Bi O O Ta Ta O O O O Sr Sr O O O O O O Ta Ta O O Bi Bi O O O O Bi Bi O O Ta Ta O O O O Sr Sr O O O O Ta Ta O O O O Bi Bi O O Se Ta Ta Ta Ta Se Se Ta Ta Ta Ta Se Se Ta Ta Ta Ta Se Se Ta Ta Ta Ta Se Se Ta Ta Ta Ta Se Se Ta Ta Ta Ta Se Se Ta Ta Ta Ta Se Se Ta Ta Ta Ta Se Se Ta Ta Ta Ta Se Se Ta Ta Ta Ta Se", "substrate_atoms": 112, "positions_from_the_learned_potential_A": [[-4.12, 5.88, 6.78], [4.15, 5.21, 6.78], [-0.22, 6.48, 7.89], [2.54, 4.6, 7.88], [-2.65, 6.31, 9.19], [0.11, 4.76, 9.19], [-2.68, 6.89, 10.99], [0.07, 4.18, 10.99], [-1.22, 8.24, 10.93], [1.53, 2.82, 10.94], [-4.07, 5.57, 11.45], [4.2, 5.49, 11.45], [2.79, 4.14, 13.07], [0.03, 1.39, 13.07], [0.13, 3.92, 13.07], [-2.63, 7.14, 13.07], [4.17, 5.45, 14.78], [-4.11, 5.62, 14.78], [1.6, 2.88, 15.17], [-1.15, 8.18, 15.17], [0.07, 4.16, 15.17], [-2.69, 6.91, 15.17], [0.15, 4.5, 17.02], [-2.61, 6.57, 17.02], [2.55, 4.32, 18.01], [-0.21, 6.75, 18.01], [1.3, 2.82, 19.23], [-1.46, 8.25, 19.23], [4.06, 5.48, 19.29], [-4.22, 5.59, 19.29], [-0.21, 9.52, 20.5], [-2.97, 7.08, 20.5], [2.91, 3.8, 21.5], [0.15, 1.73, 21.5], [2.83, 4.14, 23.35], [0.07, 1.39, 23.35], [4.36, 5.42, 23.35], [-3.91, 5.65, 23.35], [1.41, 2.85, 23.73], [-1.35, 8.22, 23.73], [-2.73, 6.91, 25.45], [0.03, 4.16, 25.45], [0.13, 1.16, 25.45], [2.89, 4.38, 25.45], [-1.31, 8.26, 27.07], [1.48, 2.81, 27.05], [0.1, 1.43, 27.5], [2.85, 4.14, 27.5], [-4.0, 5.56, 27.6], [4.28, 5.53, 27.57], [0.19, 2.12, 29.28], [3.0, 3.69, 29.32], [-3.0, 7.88, 30.89], [0.15, 9.22, 30.57], [-1.38, 8.71, 31.87], [1.28, 3.85, 31.54], [1.39, 5.88, 6.78], [-1.36, 5.21, 6.78], [-0.22, 0.95, 7.89], [-2.98, 4.6, 7.88], [2.87, 6.31, 9.19], [0.11, 10.29, 9.19], [2.83, 6.89, 10.99], [0.07, 9.71, 10.99], [-1.22, 2.71, 10.93], [1.53, 8.35, 10.94], [1.44, 5.57, 11.45], [-1.31, 5.49, 11.45], [-2.73, 4.14, 13.07], [0.03, 6.92, 13.07], [0.13, 9.46, 13.07], [2.89, 7.14, 13.07], [-1.35, 5.45, 14.78], [1.41, 5.62, 14.78], [1.6, 8.42, 15.17], [-1.15, 2.65, 15.17], [0.07, 9.69, 15.17], [2.83, 6.91, 15.17], [0.15, 10.03, 17.02], [2.91, 6.57, 17.02], [-2.97, 4.32, 18.01], [-0.21, 1.22, 18.01], [1.3, 8.35, 19.23], [-1.46, 2.71, 19.23], [-1.46, 5.48, 19.29], [1.3, 5.59, 19.29], [-0.21, 3.98, 20.5], [2.55, 7.08, 20.5], [-2.61, 3.8, 21.5], [0.15, 7.27, 21.5], [-2.69, 4.14, 23.35], [0.07, 6.93, 23.35], [-1.15, 5.42, 23.35], [1.6, 5.65, 23.35], [1.41, 8.38, 23.73], [-1.35, 2.68, 23.73], [2.79, 6.91, 25.45], [0.03, 9.69, 25.45], [0.13, 6.69, 25.45], [-2.63, 4.38, 25.45], [-1.31, 2.74, 27.07], [1.42, 8.33, 27.06], [0.04, 6.92, 27.51], [-2.71, 4.09, 27.49], [1.51, 5.58, 27.59], [-1.25, 5.45, 27.61], [0.06, 7.43, 29.35], [-2.76, 3.4, 29.3], [2.66, 7.01, 30.47], [-0.48, 3.84, 30.42], [-1.27, 2.28, 31.53], [1.41, 8.05, 31.73], [0.7, 4.48, 50.82], [-1.51, 3.37, 49.67], [0.7, 4.48, 48.09], [-1.51, 3.37, 46.61], [0.7, 4.48, 45.02], [-1.51, 3.37, 43.85], [0.7, 4.48, 41.07], [-1.51, 3.37, 39.9], [0.7, 4.48, 38.31], [-1.51, 3.37, 36.84], [0.69, 4.5, 35.24], [-1.51, 3.39, 34.11], [-1.51, 8.91, 50.82], [1.8, 2.26, 49.67], [-1.51, 8.91, 48.09], [1.8, 2.27, 46.61], [-1.51, 8.91, 45.02], [1.8, 2.27, 43.85], [-1.51, 8.9, 41.07], [1.8, 2.27, 39.9], [-1.51, 8.91, 38.31], [1.81, 2.27, 36.83], [-1.51, 8.91, 35.21], [1.78, 2.24, 34.11], [-0.41, 1.16, 50.82], [2.9, 5.58, 49.67], [-0.4, 1.16, 48.09], [2.91, 5.59, 46.61], [-0.4, 1.16, 45.02], [2.91, 5.58, 43.85], [-0.4, 1.16, 41.07], [2.91, 5.59, 39.9], [-0.41, 1.16, 38.31], [2.9, 5.58, 36.81], [-0.42, 1.15, 35.24], [2.9, 5.59, 34.04], [-2.61, 5.59, 50.82], [0.69, 10.01, 49.67], [-2.61, 5.59, 48.09], [0.7, 10.01, 46.61], [-2.61, 5.59, 45.02], [0.7, 10.01, 43.85], [-2.61, 5.58, 41.07], [0.7, 10.01, 39.9], [-2.61, 5.59, 38.31], [0.69, 10.01, 36.82], [-2.6, 5.58, 35.25], [0.71, 10.04, 34.07], [1.8, 7.8, 50.82], [-0.41, 6.69, 49.67], [1.8, 7.8, 48.09], [-0.4, 6.69, 46.61], [1.8, 7.8, 45.02], [-0.41, 6.69, 43.85], [1.8, 7.8, 41.07], [-0.4, 6.69, 39.9], [1.8, 7.8, 38.31], [-0.4, 6.7, 36.81], [1.8, 7.79, 35.22], [-0.41, 6.67, 34.06]], "relaxed_positions_A": [[-4.12, 5.88, 6.78], [4.15, 5.21, 6.78], [-0.22, 6.48, 7.89], [2.54, 4.6, 7.88], [-2.65, 6.31, 9.19], [0.11, 4.76, 9.19], [-2.68, 6.89, 10.99], [0.07, 4.18, 10.99], [-1.22, 8.24, 10.93], [1.53, 2.82, 10.94], [-4.07, 5.57, 11.45], [4.2, 5.49, 11.45], [2.79, 4.14, 13.07], [0.03, 1.39, 13.07], [0.13, 3.92, 13.07], [-2.63, 7.14, 13.07], [4.17, 5.45, 14.78], [-4.11, 5.62, 14.78], [1.6, 2.88, 15.17], [-1.15, 8.18, 15.17], [0.07, 4.16, 15.17], [-2.69, 6.91, 15.17], [0.15, 4.5, 17.02], [-2.61, 6.57, 17.02], [2.55, 4.32, 18.01], [-0.21, 6.75, 18.01], [1.3, 2.82, 19.23], [-1.46, 8.25, 19.23], [4.06, 5.48, 19.29], [-4.22, 5.59, 19.29], [-0.21, 9.52, 20.5], [-2.97, 7.08, 20.5], [2.91, 3.8, 21.5], [0.15, 1.73, 21.5], [2.83, 4.14, 23.35], [0.07, 1.39, 23.35], [4.36, 5.42, 23.35], [-3.91, 5.65, 23.35], [1.41, 2.85, 23.73], [-1.35, 8.22, 23.73], [-2.73, 6.91, 25.45], [0.03, 4.16, 25.45], [0.13, 1.16, 25.45], [2.89, 4.38, 25.45], [-1.31, 8.25, 27.06], [1.48, 2.81, 27.04], [0.1, 1.44, 27.52], [2.86, 4.14, 27.52], [-4.0, 5.57, 27.61], [4.29, 5.52, 27.58], [0.19, 2.15, 29.27], [3.0, 3.63, 29.31], [-3.02, 7.85, 30.95], [0.13, 9.24, 30.59], [-1.38, 8.69, 31.86], [1.3, 3.88, 31.51], [1.39, 5.88, 6.78], [-1.36, 5.21, 6.78], [-0.22, 0.95, 7.89], [-2.98, 4.6, 7.88], [2.87, 6.31, 9.19], [0.11, 10.29, 9.19], [2.83, 6.89, 10.99], [0.07, 9.71, 10.99], [-1.22, 2.71, 10.93], [1.53, 8.35, 10.94], [1.44, 5.57, 11.45], [-1.31, 5.49, 11.45], [-2.73, 4.14, 13.07], [0.03, 6.92, 13.07], [0.13, 9.46, 13.07], [2.89, 7.14, 13.07], [-1.35, 5.45, 14.78], [1.41, 5.62, 14.78], [1.6, 8.42, 15.17], [-1.15, 2.65, 15.17], [0.07, 9.69, 15.17], [2.83, 6.91, 15.17], [0.15, 10.03, 17.02], [2.91, 6.57, 17.02], [-2.97, 4.32, 18.01], [-0.21, 1.22, 18.01], [1.3, 8.35, 19.23], [-1.46, 2.71, 19.23], [-1.46, 5.48, 19.29], [1.3, 5.59, 19.29], [-0.21, 3.98, 20.5], [2.55, 7.08, 20.5], [-2.61, 3.8, 21.5], [0.15, 7.27, 21.5], [-2.69, 4.14, 23.35], [0.07, 6.93, 23.35], [-1.15, 5.42, 23.35], [1.6, 5.65, 23.35], [1.41, 8.38, 23.73], [-1.35, 2.68, 23.73], [2.79, 6.91, 25.45], [0.03, 9.69, 25.45], [0.13, 6.69, 25.45], [-2.63, 4.38, 25.45], [-1.32, 2.73, 27.06], [1.42, 8.33, 27.06], [0.05, 6.92, 27.53], [-2.71, 4.09, 27.51], [1.52, 5.58, 27.59], [-1.25, 5.45, 27.62], [0.08, 7.44, 29.35], [-2.75, 3.4, 29.3], [2.64, 7.0, 30.53], [-0.5, 3.85, 30.48], [-1.23, 2.22, 31.52], [1.44, 8.13, 31.74], [0.69, 4.5, 50.86], [-1.52, 3.39, 49.71], [0.69, 4.5, 48.14], [-1.51, 3.4, 46.65], [0.69, 4.5, 45.06], [-1.52, 3.39, 43.89], [0.69, 4.5, 41.11], [-1.51, 3.39, 39.94], [0.69, 4.5, 38.35], [-1.52, 3.4, 36.89], [0.7, 4.51, 35.29], [-1.52, 3.41, 34.15], [-1.52, 8.93, 50.86], [1.79, 2.28, 49.71], [-1.51, 8.93, 48.14], [1.8, 2.29, 46.65], [-1.51, 8.93, 45.06], [1.8, 2.29, 43.89], [-1.51, 8.93, 41.11], [1.8, 2.29, 39.94], [-1.51, 8.93, 38.35], [1.8, 2.29, 36.88], [-1.51, 8.93, 35.27], [1.78, 2.26, 34.14], [-0.41, 1.18, 50.86], [2.9, 5.6, 49.71], [-0.41, 1.18, 48.14], [2.9, 5.61, 46.65], [-0.41, 1.18, 45.06], [2.9, 5.61, 43.89], [-0.41, 1.18, 41.11], [2.9, 5.61, 39.94], [-0.41, 1.18, 38.35], [2.9, 5.61, 36.87], [-0.43, 1.19, 35.29], [2.9, 5.61, 34.09], [-2.62, 5.61, 50.86], [0.69, 10.03, 49.71], [-2.62, 5.61, 48.14], [0.69, 10.04, 46.65], [-2.62, 5.61, 45.06], [0.69, 10.03, 43.89], [-2.62, 5.61, 41.11], [0.69, 10.03, 39.94], [-2.62, 5.61, 38.35], [0.69, 10.03, 36.88], [-2.61, 5.61, 35.29], [0.7, 10.07, 34.11], [1.79, 7.82, 50.86], [-0.42, 6.71, 49.71], [1.8, 7.82, 48.14], [-0.41, 6.72, 46.65], [1.8, 7.82, 45.06], [-0.41, 6.71, 43.89], [1.8, 7.82, 41.11], [-0.41, 6.71, 39.94], [1.8, 7.82, 38.35], [-0.41, 6.72, 36.88], [1.79, 7.83, 35.27], [-0.41, 6.7, 34.12]], "largest_force_eV_per_A": 0.028}, "notes_on_the_results": {"warnings": ["SrBi₂Ta₂O₉'s bare levels, and so the dipole, are those of its partly filled plane, and may be far from a real surface's. So may the line-up, where the crystals hardly bond.", "The Fermi level has reached r²SCAN's own conduction band, whose carriers hold it back, so the barriers are less sure. The edges are read just behind the relaxed atoms."]}, "run_times": ["structure search with the learned potential PET-MAD and D3 (172 atoms): 485 s on 16 vCPUs (AMD EPYC).", "r²SCAN+rVV10 potentials and edges of a bulk crystal in our DFT code (28 atoms): 16 s on 16 vCPUs (AMD EPYC).", "HSE06 band edges of a bulk crystal in our DFT code (28 atoms): 33 s on 60 vCPUs (AMD EPYC).", "r²SCAN+rVV10 relaxation of a slab in our DFT code, 3 runs (60 to 172 atoms): 51 to 431 s each on 16 vCPUs (AMD EPYC, Intel Xeon).", "r²SCAN+rVV10 single point of a slab in our DFT code (172 atoms): 263 s on 60 vCPUs (Intel Xeon).", "r²SCAN+rVV10 single point of a slab in our DFT code, 2 runs (60 to 112 atoms): 193 to 204 s each on 16 vCPUs (Intel Xeon)."]}